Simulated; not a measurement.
{"series": "Adsorption of compounds of Ga on bare monoclinic ZrO₂(-111)", "what_changes": "the ligands", "about": "These values are gathered from the members' own records, and the series may have further members that aren't given here. A pair of members is compared in the methods that have both. The methods disagree on it if two put it in opposite orders, each by more than any stated margin, and it's otherwise too close to tell if one is within that margin. Signs are counted likewise. A percentage is null where the mean size is within the margin. Agreement between methods doesn't show that they're right.", "quantities": [{"quantity": "adsorption energy, in eV", "methods_and_checks": ["Plane-wave PAW DFT, with one adsorbate in a periodic slab's cell. A learned potential proposed the poses, r²SCAN+rVV10 relaxed the best, and the other functionals took its lowest structure, which they relaxed again on metals and left as it was elsewhere, so another form may be lower in them. Each value is for the lowest structure found in which the adsorbate stays whole, counted from the clean slab and the free adsorbate, and is negative for binding. A member that reacted in every start, or in effect in its lowest structure, is missing. Reactions weren't searched for and no barrier was calculated, so a member with no remark on a lower product may be only metastable too. Members can also differ in their cell, as each one's coverage shows, and unlike surfaces in their slab's thickness and in how fully they're ended."], "members": [{"member": "GaCl3", "note": "0.8 per nm²; Ga bonded to the surface's O at 1.83 Å; counted from the monomer, though its vapour can be largely dimers; its class is unchecked against measurements", "r²SCAN+rVV10": -2.96, "rev-vdW-DF2": -2.51, "RPBE-D3": -2.26, "HSE06-D3": -3.11, "ωB97M-V": -3.07}, {"member": "GaMe3", "note": "0.8 per nm²; Ga bonded to the surface's O at 2.01 Å; its class is unchecked against measurements", "r²SCAN+rVV10": -1.57, "rev-vdW-DF2": -1.18, "RPBE-D3": -1.09, "HSE06-D3": -1.72, "ωB97M-V": -1.58}, {"member": "GaEt3", "note": "0.8 per nm²; Ga bonded to the surface's O at 1.95 Å; its class is unchecked against measurements", "r²SCAN+rVV10": -1.83, "rev-vdW-DF2": -1.43, "RPBE-D3": -1.44, "HSE06-D3": -2.0, "ωB97M-V": -1.9}], "agreement": {"margin": 0.05, "all methods": {"on_each_member's_sign": {"agree": 3, "disagree": 0}, "on_each_pair's_order": {"agree": 3, "disagree": 0}}, "rev-vdW-DF2 against r²SCAN+rVV10": {"on_each_member's_sign": {"agree": 3, "disagree": 0}, "on_each_pair's_order": {"agree": 3, "disagree": 0}, "mean_difference": 0.413, "mean_absolute_difference_as_percent_of_the_mean_size": 19.5, "mean_absolute_difference_in_changes_between_members_as_percent_of_their_mean_size": 4.3}, "RPBE-D3 against r²SCAN+rVV10": {"on_each_member's_sign": {"agree": 3, "disagree": 0}, "on_each_pair's_order": {"agree": 3, "disagree": 0}, "mean_difference": 0.523, "mean_absolute_difference_as_percent_of_the_mean_size": 24.7, "mean_absolute_difference_in_changes_between_members_as_percent_of_their_mean_size": 22.3}, "HSE06-D3 against r²SCAN+rVV10": {"on_each_member's_sign": {"agree": 3, "disagree": 0}, "on_each_pair's_order": {"agree": 3, "disagree": 0}, "mean_difference": -0.157, "mean_absolute_difference_as_percent_of_the_mean_size": 7.4, "mean_absolute_difference_in_changes_between_members_as_percent_of_their_mean_size": 1.4}, "ωB97M-V against r²SCAN+rVV10": {"on_each_member's_sign": {"agree": 3, "disagree": 0}, "on_each_pair's_order": {"agree": 3, "disagree": 0}, "mean_difference": -0.0633, "mean_absolute_difference_as_percent_of_the_mean_size": 3.0, "mean_absolute_difference_in_changes_between_members_as_percent_of_their_mean_size": 7.2}}}]}